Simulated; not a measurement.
{"formula": "Ba4Si2Te5Se3", "space_group": "P1", "property": "Raman spectrum", "method": {"name": "harmonic modes at Γ, from force constants by displacements in r²SCAN+rVV10, and Born charges and Raman tensors by perturbation theory in r²SCAN, with Placzek's formula for a powder's areas at 532 nm and 300 K, off resonance", "program": "The DFT code, with our own scripts for the modes, their symmetries and their areas", "known_error": "In our tests on 40 insulators, half of 110 measured Raman lines were met within 1.4%, and nine in ten within 7%; the line of largest area was the one that is measured strongest in 8 of 10 crystals (whose spectra we took from memory), and no efficiency was set against a measured one."}, "notes": ["Strongest means of largest area. Widths aren't calculated, and a narrow line may stand taller.", "Only a few kinds of bond are examined in naming a mode's motion, so it may also stretch others.", "Stability away from Γ wasn't calculated.", "The values leave out spin–orbit coupling.", "The remaining notes are on the crystal's structure and ground state.", "The gap in r²SCAN+rVV10 is typically 20 to 30% too narrow, by our tests.", "With spin–orbit coupling a gap in r²SCAN+rVV10 is usually too narrow, so it needn't be nearer the real one than the gap without."], "caution": "Some of these results are doubtful; see the notes after them.", "values": {"lines_allowed_by_symmetry": 39, "strongest_line_cm-1": 177, "strongest_line_percent_of_area": 25, "strongest_line_efficiency_1e-9_per_cm_per_sr": 1200, "total_efficiency_1e-9_per_cm_per_sr": 4900, "lines": [{"frequency_cm-1": 35, "symmetry": "A", "area_percent_of_strongest": null, "kinetic_energy_and_motion": "Te 44%, Ba 44%"}, {"frequency_cm-1": 42, "symmetry": "A", "area_percent_of_strongest": null, "kinetic_energy_and_motion": "Te 60%, Ba 32%"}, {"frequency_cm-1": 47, "symmetry": "A", "area_percent_of_strongest": null, "kinetic_energy_and_motion": "Te 59%, Ba 35%"}, {"frequency_cm-1": 49, "symmetry": "A", "area_percent_of_strongest": null, "kinetic_energy_and_motion": "Te 64%, Ba 30%"}, {"frequency_cm-1": 54, "symmetry": "A", "area_percent_of_strongest": 4, "kinetic_energy_and_motion": "Ba 47%, Te 40%"}, {"frequency_cm-1": 57, "symmetry": "A", "area_percent_of_strongest": 8, "kinetic_energy_and_motion": "Te 50%, Ba 42%"}, {"frequency_cm-1": 57, "symmetry": "A", "area_percent_of_strongest": 8, "kinetic_energy_and_motion": "Te 54%, Ba 34%"}, {"frequency_cm-1": 59, "symmetry": "A", "area_percent_of_strongest": 5, "kinetic_energy_and_motion": "Te 43%, Ba 42%"}, {"frequency_cm-1": 61, "symmetry": "A", "area_percent_of_strongest": 6, "kinetic_energy_and_motion": "Ba 54%, Te 42%"}, {"frequency_cm-1": 64, "symmetry": "A", "area_percent_of_strongest": "<1", "kinetic_energy_and_motion": "Te 69%, Ba 25%"}, {"frequency_cm-1": 67, "symmetry": "A", "area_percent_of_strongest": 5, "kinetic_energy_and_motion": "Te 53%, Ba 44%"}, {"frequency_cm-1": 72, "symmetry": "A", "area_percent_of_strongest": 7, "kinetic_energy_and_motion": "Ba 66%, Te 28%"}, {"frequency_cm-1": 76, "symmetry": "A", "area_percent_of_strongest": 10, "kinetic_energy_and_motion": "Ba 56%, Te 30%"}, {"frequency_cm-1": 78, "symmetry": "A", "area_percent_of_strongest": 10, "kinetic_energy_and_motion": "Te 50%, Ba 38%"}, {"frequency_cm-1": 80, "symmetry": "A", "area_percent_of_strongest": 7, "kinetic_energy_and_motion": "Ba 43%, Te 41%"}, {"frequency_cm-1": 84, "symmetry": "A", "area_percent_of_strongest": 5, "kinetic_energy_and_motion": "Ba 51%, Te 32%"}, {"frequency_cm-1": 87, "symmetry": "A", "area_percent_of_strongest": 5, "kinetic_energy_and_motion": "Ba 46%, Se 26%, Te 24%"}, {"frequency_cm-1": 88, "symmetry": "A", "area_percent_of_strongest": 5, "kinetic_energy_and_motion": "Ba 46%, Te 36%, Se 15%"}, {"frequency_cm-1": 92, "symmetry": "A", "area_percent_of_strongest": 6, "kinetic_energy_and_motion": "Te 47%, Ba 40%"}, {"frequency_cm-1": 94, "symmetry": "A", "area_percent_of_strongest": 3, "kinetic_energy_and_motion": "Se 34%, Ba 32%, Te 29%"}, {"frequency_cm-1": 98, "symmetry": "A", "area_percent_of_strongest": 4, "kinetic_energy_and_motion": "Te 51%, Se 28%"}, {"frequency_cm-1": 100, "symmetry": "A", "area_percent_of_strongest": 12, "kinetic_energy_and_motion": "Te 53%, Se 23%, Ba 21%"}, {"frequency_cm-1": 102, "symmetry": "A", "area_percent_of_strongest": 7, "kinetic_energy_and_motion": "Te 37%, Se 35%, Ba 27%"}, {"frequency_cm-1": 106, "symmetry": "A", "area_percent_of_strongest": 4, "kinetic_energy_and_motion": "Ba 48%, Te 26%, Se 23%"}, {"frequency_cm-1": 107, "symmetry": "A", "area_percent_of_strongest": 2, "kinetic_energy_and_motion": "Ba 62%, Se 22%"}, {"frequency_cm-1": 115, "symmetry": "A", "area_percent_of_strongest": 6, "kinetic_energy_and_motion": "Se 78%; bends SiTe₂Se₂ groups"}, {"frequency_cm-1": 117, "symmetry": "A", "area_percent_of_strongest": 20, "kinetic_energy_and_motion": "Se 61%, Te 21%, Ba 19%; bends SiTe₂Se₂ groups"}, {"frequency_cm-1": 131, "symmetry": "A", "area_percent_of_strongest": 19, "kinetic_energy_and_motion": "Se 44%, Te 40%, Ba 16%; bends SiTe₃Se groups"}, {"frequency_cm-1": 138, "symmetry": "A", "area_percent_of_strongest": 24, "kinetic_energy_and_motion": "Se 50%, Te 42%"}, {"frequency_cm-1": 141, "symmetry": "A", "area_percent_of_strongest": 32, "kinetic_energy_and_motion": "Se 51%, Te 34%"}, {"frequency_cm-1": 149, "symmetry": "A", "area_percent_of_strongest": 18, "kinetic_energy_and_motion": "Se 59%, Te 35%; bends SiTe₂Se₂ groups"}, {"frequency_cm-1": 177, "symmetry": "A", "area_percent_of_strongest": 100, "kinetic_energy_and_motion": "Te 57%, Se 38%; stretches Si–Te symmetrically"}, {"frequency_cm-1": 193, "symmetry": "A", "area_percent_of_strongest": 50, "kinetic_energy_and_motion": "Se 69%, Te 24%; stretches Si–Te symmetrically"}, {"frequency_cm-1": 356, "symmetry": "A", "area_percent_of_strongest": 1, "kinetic_energy_and_motion": "Si 90%; stretches Si–Te antisymmetrically"}, {"frequency_cm-1": 366, "symmetry": "A", "area_percent_of_strongest": 2, "kinetic_energy_and_motion": "Si 90%; stretches Si–Te antisymmetrically"}, {"frequency_cm-1": 366, "symmetry": "A", "area_percent_of_strongest": 3, "kinetic_energy_and_motion": "Si 89%; stretches Si–Te antisymmetrically"}, {"frequency_cm-1": 396, "symmetry": "A", "area_percent_of_strongest": 2, "kinetic_energy_and_motion": "Si 83%; stretches Si–Se"}, {"frequency_cm-1": 408, "symmetry": "A", "area_percent_of_strongest": 2, "kinetic_energy_and_motion": "Si 81%, Se 18%; stretches Si–Se"}, {"frequency_cm-1": 410, "symmetry": "A", "area_percent_of_strongest": "<1", "kinetic_energy_and_motion": "Si 81%, Se 18%; stretches Si–Se antisymmetrically"}], "optical_modes_by_where_symmetry_allows_them": {"Raman and infrared": "39A"}, "mean_electronic_permittivity": 5.97}, "structure": {"cell": {"a": 7.277, "b": 7.364, "c": 9.447, "alpha": 71.27, "beta": 89.91, "gamma": 89.97}, "sites": [["Ba", "1a", 0, 0, 0], ["Ba", "1a", 0.0003, 0.9572, 0.5092], ["Ba", "1a", 0.4804, 0.4639, 0.3772], ["Ba", "1a", 0.4864, 0.4251, 0.9035], ["Si", "1a", 0.487, 0.0049, 0.7416], ["Si", "1a", 0.9902, 0.4149, 0.1545], ["Te", "1a", 0.4928, 0.8086, 0.5677], ["Te", "1a", 0.494, 0.8429, 0.0202], ["Te", "1a", 0.754, 0.2279, 0.6791], ["Te", "1a", 0.9918, 0.6124, 0.3273], ["Te", "1a", 0.9946, 0.5866, 0.8785], ["Se", "1a", 0.2387, 0.216, 0.2095], ["Se", "1a", 0.2412, 0.2033, 0.6866], ["Se", "1a", 0.7433, 0.2169, 0.2097]], "relaxed_in": "r²SCAN+rVV10", "starting_structure": "a guess, made by putting other elements into another crystal's structure, and relaxing or resizing it with learned potentials"}, "ground_state": {"method": "r²SCAN+rVV10", "program": "dft", "energy_above_hull_meV_per_atom": 7, "magnetic_order": "none"}, "notes_on_the_results": {"notes": ["Its lines under 50 cm⁻¹ aren't counted among the strongest, in the shares or in the efficiencies. They lie close to the laser's own line, and their areas go nearly as the inverse square of an unsure frequency. As calculated, and in percent of the strongest line above 50 cm⁻¹, those areas are 16 at 35, under 1 at 42, 7 at 47 and 2 at 49 cm⁻¹.", "In the vibration at 177 cm⁻¹, with the largest move of an atom taken as 0.1 Å, the first-order changes of length include 0.00 to +0.04 Å for Si–Se (2.26 to 2.28 Å long), 0.00 to +0.08 Å for Si–Te (2.49 to 2.52 Å long, and changing most at 2.52), −0.04 to +0.03 Å for Ba–Se (3.29 to 3.50 Å long, and changing most at 3.35) and −0.06 to +0.03 Å for Ba–Te (3.44 to 4.10 Å long, and changing most at 3.55).", "For the three strongest lines above 50 cm⁻¹, the sites with at least 15% of the kinetic energy are: Se2 (38%), Te3 (23%), Te1 (17%) and Te2 (16%) in the A line at 177 cm⁻¹; Se1 (35%) and Se3 (34%) in the A line at 193 cm⁻¹; Se1 (29%) in the A line at 141 cm⁻¹. An element's sites are numbered in the structure's order.", "With a least direct gap of only 1.77 eV in r²SCAN+rVV10, the Raman strengths are rough, and in our test a gap of 1.2 eV gave ZnO the wrong strongest line. They grow fast as a gap narrows, so any error in the gap shows in them, and a laser of 2.33 eV that is near the real gap, or above it, gives other strengths, by resonance.", "Polar modes are given at their transverse frequencies, with only the Raman area that is scattered within about 15 cm⁻¹ of those. Their longitudinal and oblique waves scatter at other frequencies, up to 416 cm⁻¹, and are left out of the lines, the total and the shares."]}, "run_times": {"this_property": ["r²SCAN+rVV10 finite-difference Γ-point phonons with their ground state (14 atoms, 36 k-points): 13 min on 16 vCPUs (Intel Xeon).", "r²SCAN DFPT permittivity and Born charges with their ground state (14 atoms, 36 k-points, 80-point k-mesh for the density and further k-points of its own for the field's response): 3.8 min on 16 vCPUs (Intel Xeon).", "r²SCAN DFPT Raman tensors and χ⁽²⁾ with their ground state (14 atoms, 36 k-points, 100-point k-mesh for the density and further k-points of its own for the field's response): 10 min on 16 vCPUs (Intel Xeon).", "Together these used 7.2 vCPU-hours."]}}